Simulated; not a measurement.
{"film": "amorphous In–Ga oxide (In:Ga = 1:1)", "defect": "one F in place of an O", "series": "F atoms in place of O in amorphous In–Ga oxide (In:Ga = 1:1), from site to site", "method": "Plane-wave PAW DFT in our DFT code, at the one k-point (¼, ¼, ¼) and at the film's own fixed lattice. r²SCAN found the structures, with the middle of a smooth cutoff at 330 eV in the searches and then at 540 eV. HSE06, DD-PBE0 and HISS are single points at those structures, at 510 eV. DD-PBE0 has 1/ε∞ = 0.275 of exact exchange, by the film's calculated ε∞, and HISS is a double range-separated hybrid. An even number of electrons was relaxed without spin, and then tested for a lower magnetic state in r²SCAN, but not in the hybrids. \"HSE06, relaxed\" is no single point, but has each structure converged again in HSE06. At each charge DFT relaxed starting structures about the site. Where a first round of those gave a form of the wanted sort, with an even number of electrons, a learned potential proposed more. The lowest form of that sort was taken, which needn't be the lowest in the cell. Where hops were searched, it then settled, step by step, into any lower minimum that it reaches with its charge kept, either over less than 0.2 eV or, if that minimum is no hop away, by a way no higher than its lowest hop. The film wasn't annealed about it. At +1 it's the ion F⁻ at the chosen O's site, or within 2.5 Å of it. At −1, r²SCAN searched for a form that traps two further electrons on metals, of which one lies within 4.2 Å of that site or of the ion. Where there is none, or the level (+1/−1) lies over the conduction edge, it's a shallow donor as far as this search shows, and any such trap is at most metastable. Its starts had the ion at or beside its site, so that form and level are for an ion that has had no time to diffuse away. Parting into a neutral vacancy and a distant ion is often lower, and is estimated apart, where both were calculated. That adds the vacancy's formation energy to that of the added ion that is its cell's lowest in r²SCAN, with no interaction or barrier. Charge 0 wasn't searched, since all three traps of one electron that we tested gave it to the band in a larger cell. A hop moves the defect by over 1.5 Å, or changes which anions are bonded to each other. It keeps its charge all the way, and in r²SCAN has a barrier back of at least 0.15 eV. Ways on which the charge leaves for a band weren't aimed at, and don't count. A move of under 2.5 Å counts only if the ion both loses a metal and gains one. Changing places with an O was hardly searched. A hop may only cross the void that it's in, and leaving that can take several times as much, so the lowest doesn't show how mobile it is. Its hops were aimed at places between the film's atoms. Most leave its own site vacant, though an O may move in. Those by way of a second vacancy, which may be far lower, weren't searched. A hop's barrier is r²SCAN's highest saddle over the start, with no zero-point energy or correction for images. Where it has several, those within 0.1 eV of that one were tested too, and some lower ones, as where its prefactor is large. Its rate adds the waiting time over any of them that lengthens the wait by a quarter or more in some method. An untested one may still be the slowest. A rate is along that one way, and counts no time in any minimum but the start. A hop's end may fall further. A single hop may be undone, so these aren't the activation energies of diffusion. Climbing-image nudged elastic bands (NEBs) ran towards the likeliest neighbouring minima. A saddle was sought at each hump, and any that converged was relaxed down both sides, until saddles, or NEBs with no hump, joined the two ends, or a few rounds had run. The lowest hops found are given, with each sort of end in turn. Rates are from harmonic transition-state theory with quantum modes and no thermal expansion, times Skodje and Truhlar's tunnelling factor for a parabolic barrier. A prefactor is one saddle's rate divided by exp(−barrier/kT), so it includes the zero-point energy, which the barrier leaves out. Every method's rate has r²SCAN's prefactor, in which any other mode within 15 cm⁻¹ of zero counts as 15. The modes are the whole cell's, at the lower cutoff. Structures and charges are r²SCAN's. A way that was still unjoined after a few rounds of NEBs was dropped, unless those put it under every joined hop, in which case more were run. In, Ga and Zn count as bonded to O, F or N within 2.65, 2.35 and 2.5 Å, and to Cl within 0.35 more. Two anions are bonded within 2.1 Å, or 2.3 with Cl. A metal's count of O leaves out an added O₂. Its bond to O is broken or made if it passes that length by 0.15 Å on both sides.", "film's_making": "The film is modelled by 8 cubic, periodic and stoichiometric cells of 180 atoms, with no surface and no hydrogen of their own. A learned potential cooled each from a melt, at 10 K/ps from 1,900 to 700 K, at no pressure. r²SCAN relaxed the cells to zero pressure, though a cube keeps a shear stress of about 1 GPa, and aged them: it put a vacancy (neutral, and +2) or a proton at each O, or a hydride beside each metal atom, relaxed, undid that and relaxed again, and kept any form that was over 0.04 eV lower with no O–O or metal–metal bond. A wider search can still find lower ones. A sputtered or ALD film isn't made so, and its structure may differ.", "known_errors": "At 14 sites of seven such defects in two compositions, r²SCAN's search was repeated with about twice the starts and paths. Two, of F and Cl in an O's place, found lower starts and hadn't ended. Of the others' 14 lowest barriers, eight stayed within 0.05 eV, and six fell, by 3 to 23%, so a lower hop is often missed. Converged again in cells four times as large, in r²SCAN at the lower cutoff, 13 barriers moved by 0.06 eV (root mean square; 4% of their mean), and one of them by about 20%. Another, which moves 26 atoms, didn't converge there. At the same structures, 94 r²SCAN barriers, none of them O₂'s, differed in VASP by 0.05 eV (root mean square; 4% of their mean), and the oxide ion's by 9%. Against the RPA at the same structures, 131 barriers of F, Cl, N₂ and the oxide ion differed by 8% in r²SCAN, 4% in HSE06, 5% in DD-PBE0 and 14% in HISS (root mean squares, over their mean of 1.3 eV). These defects' prefactors weren't tested, and nor was the harmonic approximation.", "lab_check": "We know of no measured barrier or rate that is surely this defect's, so these values are unchecked.", "cell": {"atoms": "In36 Ga36 O108", "side_Å": 13.21, "film's_density_g/cm³": 6.02}, "site": "cell 5, site 122 (In2Ga2), an O that was chosen at random, apart from its cell's others", "charges": [{"charge": "+1", "start": {"it_is": "a fluoride ion", "its_anions": [{"atom": "F", "its_metals_(and_how_many_O_each_has)": "Ga at 2.07 Å (4 O), In at 2.19 Å (4 O)", "Bader_charge_e": -0.8}]}, "search": "18 relaxations at neighbouring places, 13 NEBs and 13 saddles, some of which may be the same", "hops": [{"hop": "F moves to another place", "its_move_Å": 2.96, "its_metals": {"kept": "none", "lost": "InGa", "gained": "Ga2"}, "from_its_site_at_the_start_and_the_end_Å": [0.2, 2.8], "an_O_ends_within_1_Å_of_where_it_was": true, "saddles_on_the_way": 1, "film's_change": {"furthest_move": "F by 2.96 Å", "move_over_0.5_Å": "1 F, 4 O and 1 In", "bonds_broken": "2 In–O and 2 Ga–O", "bonds_made": "3 In–O and 2 Ga–O"}, "saddle": {"its_unstable_mode_moves_most": "F", "its_anions": [{"atom": "F", "its_metals_(and_how_many_O_each_has)": "Ga at 1.86 Å (4 O), Ga at 2.23 Å (4 O), Ga at 2.34 Å (4 O)", "Bader_charge_e": -0.8}], "atoms_within_3.5_Å_of_the_moving_F_xyz": "F 0.00 0.00 0.00; Ga -1.83 0.35 0.15; Ga 1.85 -0.07 -1.25; Ga -0.23 -2.29 -0.44; O -1.72 -1.42 -1.03; O 2.40 0.39 0.42; O 1.33 -1.85 -1.33; O -1.41 1.77 1.37; In 1.62 -0.95 1.91; O -0.05 -2.31 1.37; O 0.52 2.72 -0.64; O -2.67 1.38 -1.13; O 1.35 0.81 -2.82; O -2.97 -0.28 1.44", "imaginary_wavenumber_cm⁻¹": 75}, "end": {"it_is": "a fluoride ion", "its_anions": [{"atom": "F", "its_metals_(and_how_many_O_each_has)": "Ga at 1.96 Å (4 O), Ga at 1.97 Å (5 O)", "Bader_charge_e": -0.81}]}, "end_over_the_start_eV": {"r²SCAN": 0.71, "HSE06": 0.8, "DD-PBE0": 0.82, "HISS": 0.95, "HSE06, relaxed": 0.79}, "barrier_eV": {"r²SCAN": 1.08, "HSE06": 1.16, "DD-PBE0": 1.17, "HISS": 1.24, "HSE06, relaxed": 1.14}, "barrier's_range_across_methods": {"eV": 0.16, "percent_of_their_mean": 14}, "zero-point_change_eV": -0.02, "rates": {"100 °C": {"prefactor_THz": 8.0, "log10_of_the_rate_per_second": {"r²SCAN": -1.7, "HSE06": -2.7, "DD-PBE0": -2.9, "HISS": -3.9, "HSE06, relaxed": -2.5}, "range_in_decades": 2.2}, "250 °C": {"prefactor_THz": 8.0, "log10_of_the_rate_per_second": {"r²SCAN": 2.5, "HSE06": 1.8, "DD-PBE0": 1.6, "HISS": 0.9, "HSE06, relaxed": 1.9}, "range_in_decades": 1.6}, "400 °C": {"prefactor_THz": 8.1, "log10_of_the_rate_per_second": {"r²SCAN": 4.8, "HSE06": 4.3, "DD-PBE0": 4.2, "HISS": 3.6, "HSE06, relaxed": 4.4}, "range_in_decades": 1.2}}}], "barriers_of_the_other_hops_that_were_found,_in_r²SCAN_at_the_lower_cutoff_eV": [1.79, 2.2, 2.41, 2.8], "notes": ["r²SCAN's search also met a minimum 0.44 eV under the start, with the defect 4.0 Å away and 5 of the atoms moved by over 0.5 Å."]}], "note_on_the_runs": "A run of rough relaxations has up to four, with the time of all and the steps of the longest.", "run_times": ["rough r²SCAN relaxations of a search, in our DFT code, 5 runs (180 atoms): 962 to 1,609 s each on 4 vCPUs (AMD EPYC, Intel Xeon).", "rough r²SCAN bands, with their saddles and descents, in our DFT code, 13 runs (180 atoms): 350 to 8,230 s each on 4 vCPUs (AMD EPYC, Intel Xeon).", "r²SCAN saddle search and single point, in our DFT code (180 atoms): 347 s on 8 vCPUs (AMD EPYC).", "single points in HSE06, DD-PBE0, HISS, with the search for lower states, in our DFT code, 2 runs (180 atoms): 41 to 58 s each on one H100.", "HSE06 saddle search and single point, in our DFT code (180 atoms): 34 s on one H100.", "r²SCAN relaxation and single point, in our DFT code (180 atoms): 318 s on 8 vCPUs (AMD EPYC).", "HSE06 relaxation and single point, in our DFT code (180 atoms): 30 s on one H100.", "the whole cell's rough r²SCAN force constants, by finite differences, in our DFT code, 2 runs (180 atoms): 237 to 264 s each on one H100."]}